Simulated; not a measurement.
{"series": "Adsorption of SiHMe3 on hydroxylated (0001) faces of semiconductors", "what_changes": "the compound", "about": "These values are gathered from the members' own records, and the series may have further members that aren't given here. A pair of members is compared in the methods that have both. The methods disagree on it if two put it in opposite orders, each by more than any stated margin, and it's otherwise too close to tell if one is within that margin. Signs are counted likewise. A percentage is null where the mean size is within the margin. Agreement between methods doesn't show that they're right.", "quantities": [{"quantity": "adsorption energy, in eV", "methods_and_checks": ["Plane-wave PAW DFT, with one adsorbate in a periodic slab's cell. A learned potential proposed the poses, r²SCAN+rVV10 relaxed the best, and the other functionals took its lowest structure, which they relaxed again on metals and left as it was elsewhere, so another form may be lower in them. Each value is for the lowest structure found in which the adsorbate stays whole, counted from the clean slab and the free adsorbate, and is negative for binding. A member that reacted in every start, or in effect in its lowest structure, is missing. Reactions weren't searched for and no barrier was calculated, so a member with no remark on a lower product may be only metastable too. Members can also differ in their cell, as each one's coverage shows, and unlike surfaces in their slab's thickness and in how fully they're ended."], "members": [{"member": "4H-SiC(0001), with one OH on each top Si atom", "note": "1.0 per nm²; no bond to the surface; its class is unchecked against measurements", "r²SCAN+rVV10": -0.34, "rev-vdW-DF2": -0.3, "RPBE-D3": -0.36, "HSE06-D3": -0.39, "ωB97M-V": -0.38}, {"member": "GaN(0001), with OH on three in four of the top Ga atoms and H₂O on the rest", "note": "1.0 per nm²; no bond to the surface; counted from a metastable form of the clean slab; its class is unchecked against measurements", "r²SCAN+rVV10": -0.36, "rev-vdW-DF2": -0.3, "RPBE-D3": -0.35, "HSE06-D3": -0.4, "ωB97M-V": -0.38}, {"member": "hydroxylated wurtzite ZnO(0001), with 5.6 bridging OH per nm²", "note": "0.9 per nm²; no bond to the surface; the search also met a lower product of a reaction, at -1.55 eV in r²SCAN+rVV10; its class is unchecked against measurements", "r²SCAN+rVV10": -0.57, "rev-vdW-DF2": -0.4, "RPBE-D3": -0.65, "HSE06-D3": -0.61, "ωB97M-V": -0.58}], "agreement": {"margin": 0.05, "all methods": {"on_each_member's_sign": {"agree": 3, "disagree": 0}, "on_each_pair's_order": {"agree": 2, "disagree": 0, "too_close_to_tell": 1}}, "rev-vdW-DF2 against r²SCAN+rVV10": {"on_each_member's_sign": {"agree": 3, "disagree": 0}, "on_each_pair's_order": {"agree": 2, "disagree": 0, "too_close_to_tell": 1}, "mean_difference": 0.09, "mean_absolute_difference_as_percent_of_the_mean_size": 21.3, "mean_absolute_difference_in_changes_between_members_as_percent_of_their_mean_size": 56.5}, "RPBE-D3 against r²SCAN+rVV10": {"on_each_member's_sign": {"agree": 3, "disagree": 0}, "on_each_pair's_order": {"agree": 2, "disagree": 0, "too_close_to_tell": 1}, "mean_difference": -0.03, "mean_absolute_difference_as_percent_of_the_mean_size": 8.7, "mean_absolute_difference_in_changes_between_members_as_percent_of_their_mean_size": 39.1}, "HSE06-D3 against r²SCAN+rVV10": {"on_each_member's_sign": {"agree": 3, "disagree": 0}, "on_each_pair's_order": {"agree": 2, "disagree": 0, "too_close_to_tell": 1}, "mean_difference": -0.0433, "mean_absolute_difference_as_percent_of_the_mean_size": 10.2, "mean_absolute_difference_in_changes_between_members_as_percent_of_their_mean_size": 4.3}, "ωB97M-V against r²SCAN+rVV10": {"on_each_member's_sign": {"agree": 3, "disagree": 0}, "on_each_pair's_order": {"agree": 2, "disagree": 0, "too_close_to_tell": 1}, "mean_difference": -0.0233, "mean_absolute_difference_as_percent_of_the_mean_size": 5.5, "mean_absolute_difference_in_changes_between_members_as_percent_of_their_mean_size": 13.0}}}]}